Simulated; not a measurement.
{"formula": "La3InO3", "space_group": "C2/m", "property": "orbital make-up of the electronic states", "method": {"name": "r²SCAN, with Löwdin's projections of the states", "program": "our DFT code", "known_error": "In our tests on 61 crystals, our DFT code and VASP agreed within 0.05 eV on a centre and 1 point on a share nine times in ten, but another choice of orbitals often changes a share by 10 to 60% of itself, and typically moves a centre by 0.1 eV, or by 0.3 for an early metal's d and 0.7 for a metal's p."}, "notes": ["Our DFT code projects the states on free atoms' orbitals, made orthogonal by Löwdin's method, and our own script averages over energy, so counts and shares are approximate.", "A shell's centre is the mean energy of the middle 80% of its filled states, over all its element's atoms, and its marks are the means around their 10% and 90% points. Its count includes its share of the bonds, so a formally empty shell has one too.", "What a shell has below the lowest energy that is counted, as in the 2s bands of N, O and F, is left out, so its count can be short.", "Energies are from the Fermi level, and states are counted down to −12 eV, or −17 for In 5s. A shell may have gaps between its marks, so its centre is a mean and needn't be a level. Weight in a distant band can pull a mark far out, and the centre too.", "Densities of states are of both spins, and are converged to about 5%, except beside narrow peaks and in dips. Those at the Fermi level are averaged over about 0.1 eV, so beside a steep edge they take in its tail.", "The rest of the states lies in shells that aren't named, such as most elements' outer s, or in no orbital, as between the atoms. Most metals' empty p shells aren't projected on, so their neighbours' counts and shares take in part of that weight.", "The d shell of La is wide enough to take in part of the neighbours' states, so its weight in the filled states and at the Fermi level can be too high.", "The f shell of La is empty in the free atom, so its count is mixed in from other states, and its weight in the filled states and at the Fermi level depends much on the projection.", "These states are calculated without spin–orbit coupling, which would split In 5p."], "values": {"filled_shells": {"La 5d": {"electrons_per_atom": 1.4, "centre_eV": -3.92, "lower_mark_eV": -5.5, "upper_mark_eV": -0.4}, "La 4f": {"electrons_per_atom": 0.2, "centre_eV": -3.45, "lower_mark_eV": -5.2, "upper_mark_eV": -0.3}, "In 5s": {"electrons_per_atom": 1.3, "centre_eV": -4.83, "lower_mark_eV": -6.1, "upper_mark_eV": -3.7}, "In 5p": {"electrons_per_atom": 2.3, "centre_eV": -0.74, "lower_mark_eV": -2.9, "upper_mark_eV": -0.2}, "O 2p": {"electrons_per_atom": 4.7, "centre_eV": -4.73, "lower_mark_eV": -5.5, "upper_mark_eV": -4.0}}, "states_at_the_fermi_level_per_eV_per_atom": 0.16, "mean_states_per_eV_per_atom_in_ranges_from_the_fermi_level": {"−1.5 to 0 eV": 0.37, "−0.3 to 0 eV": 0.49, "0 to 0.3 eV": 0.088, "0 to 1.5 eV": 0.36}, "shares_at_the_fermi_level_percent": {"In 5p": 41, "La 5d": 37, "La 4f": 8, "O 2p": 6, "In 5s": 1, "the rest": 6}, "states_at_the_fermi_level_per_eV_per_atom_of_its_element": {"La 5d": 0.14, "La 4f": 0.031, "In 5s": 0.013, "In 5p": 0.47, "O 2p": 0.024}}, "structure": {"cell": {"a": 14.903, "b": 4.02, "c": 12.625, "beta": 122.76}, "sites": [["La", "4i", 0.1257, 0, 0.3953], ["La", "4i", 0.1254, 0, 0.9328], ["La", "4i", 0.3467, 0, 0.3012], ["In", "4i", 0.4038, 0, 0.852], ["O", "4i", 0.0617, 0, 0.6829], ["O", "4i", 0.3068, 0, 0.0979], ["O", "4i", 0.3264, 0, 0.4843]], "relaxed_in": "r²SCAN", "starting_structure": "a guess, made by putting other elements into another crystal's structure, and relaxing or resizing it with learned potentials"}, "ground_state": {"method": "r²SCAN", "program": "our DFT code", "energy_above_hull_meV_per_atom": 7, "magnetic_order": "none"}, "notes_on_the_results": {"notes": ["Within 1.5 eV of the Fermi level the density of states, per eV and atom and averaged over about 0.1 eV, is highest (0.98) at +1.45 eV. Within 1.5 eV of the Fermi level it is lowest (0.082) at +0.30 eV."]}, "run_times": {"this_property": ["Our DFT code, r²SCAN single point with density of states (14 atoms, 9×9×9 k-mesh, 17×17×17 k-mesh for the density of states): 3.6 min on 16 vCPUs (AMD EPYC)."]}}